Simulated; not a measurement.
{"series": "Ordered monolayers: R = undec-10-enyl; bare α-Al₂O₃(0001); 3.41 molecules per nm²", "what_changes": "the head", "about": "These values are gathered from the members' own records, and the series may have further members that aren't given here. A pair of members is compared in the methods that have both. The methods disagree on it if two put it in opposite orders, each by more than any stated margin, and it's otherwise too close to tell if one is within that margin. Signs are counted likewise. A percentage is null where the mean size is within the margin. Agreement between methods doesn't show that they're right.", "quantities": [{"quantity": "the energy of the equation, per molecule, in eV", "methods_and_checks": ["Plane-wave PAW DFT in VASP 6.6.1, at 0 K with no vibrations. rev-vdW-DF2 relaxed the structures, and r²SCAN+rVV10, optB88-vdW and BEEF-vdW are single points on those. These calculations missed our marks against measured monolayers, as their changes of work function are off by 69 to 87%, mostly too negative, and their energies are unchecked. A second, harder search of 55 random layers found a packing over 0.1 eV lower for 3 of them, by up to 0.3 eV (16%). It moved their changes of work function, which depend strongly on the packing, by about 0.14 eV (12%) on average, and by up to 1.6 eV."], "members": [{"member": "R–COOH → RCOO* + H*", "rev-vdW-DF2": -3.12, "r²SCAN+rVV10": -3.21, "optB88-vdW": -3.6, "BEEF-vdW": -2.93}, {"member": "R–PO(OH)₂ → RPO₃H* + H*", "note": "Protons moved as it relaxed. In each cell the molecules have given 3 to the face, where by the equation they give 2. The values are of the relaxed structure. One of the face's Al has moved by 1.9 Å under the layer, and the values include that change of the face.", "rev-vdW-DF2": -4.33, "r²SCAN+rVV10": -4.53, "optB88-vdW": -4.83, "BEEF-vdW": -4.04}, {"member": "R–SH → RS* + H*", "rev-vdW-DF2": -2.21, "r²SCAN+rVV10": -2.31, "optB88-vdW": -2.63, "BEEF-vdW": -1.89}], "agreement": {"margin": 0.1, "all methods": {"on_each_member's_sign": {"agree": 3, "disagree": 0}, "on_each_pair's_order": {"agree": 3, "disagree": 0}}, "r²SCAN+rVV10 against rev-vdW-DF2": {"on_each_member's_sign": {"agree": 3, "disagree": 0}, "on_each_pair's_order": {"agree": 3, "disagree": 0}, "mean_difference": -0.13, "mean_absolute_difference_as_percent_of_the_mean_size": 4.0, "mean_absolute_difference_in_changes_between_members_as_percent_of_their_mean_size": 5.2}, "optB88-vdW against rev-vdW-DF2": {"on_each_member's_sign": {"agree": 3, "disagree": 0}, "on_each_pair's_order": {"agree": 3, "disagree": 0}, "mean_difference": -0.467, "mean_absolute_difference_as_percent_of_the_mean_size": 14.5, "mean_absolute_difference_in_changes_between_members_as_percent_of_their_mean_size": 3.8}, "BEEF-vdW against rev-vdW-DF2": {"on_each_member's_sign": {"agree": 3, "disagree": 0}, "on_each_pair's_order": {"agree": 3, "disagree": 0}, "mean_difference": 0.267, "mean_absolute_difference_as_percent_of_the_mean_size": 8.3, "mean_absolute_difference_in_changes_between_members_as_percent_of_their_mean_size": 6.1}}}, {"quantity": "the change of work function, in eV", "methods_and_checks": ["Plane-wave PAW DFT in VASP 6.6.1, at 0 K with no vibrations. rev-vdW-DF2 relaxed the structures, and r²SCAN+rVV10, optB88-vdW and BEEF-vdW are single points on those. These calculations missed our marks against measured monolayers, as their changes of work function are off by 69 to 87%, mostly too negative, and their energies are unchecked. A second, harder search of 55 random layers found a packing over 0.1 eV lower for 3 of them, by up to 0.3 eV (16%). It moved their changes of work function, which depend strongly on the packing, by about 0.14 eV (12%) on average, and by up to 1.6 eV."], "members": [{"member": "R–COOH → RCOO* + H*", "rev-vdW-DF2": -0.63, "r²SCAN+rVV10": -0.6, "optB88-vdW": -0.63, "BEEF-vdW": -0.56}, {"member": "R–PO(OH)₂ → RPO₃H* + H*", "note": "Protons moved as it relaxed. In each cell the molecules have given 3 to the face, where by the equation they give 2. The values are of the relaxed structure. One of the face's Al has moved by 1.9 Å under the layer, and the values include that change of the face.", "rev-vdW-DF2": 0.66, "r²SCAN+rVV10": 0.77, "optB88-vdW": 0.66, "BEEF-vdW": 0.76}, {"member": "R–SH → RS* + H*", "rev-vdW-DF2": 1.3, "r²SCAN+rVV10": 1.44, "optB88-vdW": 1.31, "BEEF-vdW": 1.4}], "agreement": {"margin": 0.3, "all methods": {"on_each_member's_sign": {"agree": 3, "disagree": 0}, "on_each_pair's_order": {"agree": 3, "disagree": 0}}, "r²SCAN+rVV10 against rev-vdW-DF2": {"on_each_member's_sign": {"agree": 3, "disagree": 0}, "on_each_pair's_order": {"agree": 3, "disagree": 0}, "mean_difference": 0.0933, "mean_absolute_difference_as_percent_of_the_mean_size": 10.8, "mean_absolute_difference_in_changes_between_members_as_percent_of_their_mean_size": 5.7}, "optB88-vdW against rev-vdW-DF2": {"on_each_member's_sign": {"agree": 3, "disagree": 0}, "on_each_pair's_order": {"agree": 3, "disagree": 0}, "mean_difference": 0.00333, "mean_absolute_difference_as_percent_of_the_mean_size": 0.4, "mean_absolute_difference_in_changes_between_members_as_percent_of_their_mean_size": 0.5}, "BEEF-vdW against rev-vdW-DF2": {"on_each_member's_sign": {"agree": 3, "disagree": 0}, "on_each_pair's_order": {"agree": 3, "disagree": 0}, "mean_difference": 0.09, "mean_absolute_difference_as_percent_of_the_mean_size": 10.4, "mean_absolute_difference_in_changes_between_members_as_percent_of_their_mean_size": 1.6}}}]}